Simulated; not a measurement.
{"formula": "HfPd4Pt3", "space_group": "Immm", "property": "Bader charges", "method": {"name": "r²SCAN, with Bader's analysis of the density", "program": "our DFT code", "known_error": "In our tests on over 100 crystals, our DFT code's and VASP's mean charges of an element differed by 0.01 e in the median, and by about 0.3 e at most, in perchlorates, where our DFT code's match a calculation with all the electrons."}, "notes": ["Sites are numbered by element in the order of the structure's list, and are given only where an element's atoms differ by 0.05 e or more.", "A Bader charge is not an oxidation state: in a salt it's usually smaller, and in an alloy it also counts how the atoms share the space.", "Our own script averages the atoms' charges, and gives any maximum of the density on a bond between two like atoms of a non-metal or metalloid to those atoms.", "Electrons between the atoms, as in an electride, count as an atom's unless the density has a maximum there.", "The values leave out spin–orbit coupling."], "structure": {"cell": {"a": 3.938, "b": 4.015, "c": 15.731}, "sites": [["Hf", "2a", 0, 0, 0], ["Pd", "4i", 0, 0, 0.2528], ["Pd", "4j", 0.5, 0, 0.125], ["Pt", "2c", 0.5, 0.5, 0], ["Pt", "4j", 0.5, 0, 0.3767]], "relaxed_in": "r²SCAN", "starting_structure": "a guess, made by putting other elements into another crystal's structure, and relaxing or resizing it with learned potentials"}, "values": {"mean_charges_e": {"Hf": 1.97, "Pd": -0.08, "Pt": -0.55}, "charges_of_unlike_sites_e": {"Pd1": 0.0, "Pd2": -0.17, "Pt1": -0.65, "Pt2": -0.5}, "mean_basin_volumes_Å3": {"Hf": 11.3, "Pd": 15.1, "Pt": 17.5}}, "ground_state": {"method": "r²SCAN", "program": "our DFT code", "energy_above_hull_meV_per_atom": 0, "magnetic_order": "none"}, "run_times": {"this_property": ["Our DFT code, r²SCAN single point with Bader charges (8 atoms, 800 k-points): 36 s on 4 vCPUs (AMD EPYC)."]}}